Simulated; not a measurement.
{"formula": "La3Au2In9", "space_group": "Immm", "property": "plasma frequency and Fermi velocity", "method": {"name": "r²SCAN", "program": "The DFT code and BoltzTraP2 26.3.1", "known_error": "In our tests on 28 metals, its plasma frequencies missed the measured ones by 13% in the median and were mostly too high, most of all in the magnets Fe and FeSn, at 1.7 and 2.6 times the measured."}, "notes": ["BoltzTraP2 interpolated the bands from 1781 irreducible k-points. The sums over the Fermi surface are at 300 K, without spin–orbit coupling. The plasma frequency is Drude's, unscreened. All electrons are taken to have one mean free path λ, which isn't calculated. Correlations that make electrons heavier are left out."], "values": {"plasma_frequency_eV": 3.45, "rms_fermi_velocity_1e5_m_per_s": 5.96, "resistivity_times_mean_free_path_1e-16_ohm_m2": 26.5, "lowest_plasma_frequency_eV": 2.83, "highest_plasma_frequency_eV": 3.78, "resistivity_times_mean_free_path_along_best_axis_1e-16_ohm_m2": 23.3, "resistivity_times_mean_free_path_along_worst_axis_1e-16_ohm_m2": 35.2}, "structure": {"cell": {"a": 4.701, "b": 11.326, "c": 13.471}, "sites": [["La", "2a", 0, 0, 0], ["La", "4i", 0, 0, 0.3225], ["Au", "4h", 0, 0.2032, 0.5], ["In", "2d", 0.5, 0, 0.5], ["In", "8l", 0, 0.2774, 0.1322], ["In", "8l", 0, 0.3738, 0.3405]], "relaxed_in": "r²SCAN", "starting_structure": "a guess, made by putting other elements into a known structure and scaling its cell"}, "ground_state": {"method": "r²SCAN", "program": "dft", "energy_above_hull_meV_per_atom": 35, "magnetic_order": "none"}, "notes_on_the_results": {"notes": ["The plasma frequency is 3.78 eV along b, 3.67 along a and 2.83 along c, with a root mean square of 3.45. On their own k-mesh, these sums have 0.33 states per eV and atom at the Fermi level.", "The resistivity times λ is 23.3 × 10⁻¹⁶ Ω m² along a, 23.9 along b and 35.2 along c, with a harmonic mean of 26.5."]}, "run_times": {"this_property": ["r²SCAN single point with band energies, 10 runs (14 atoms, 135 k-points): from 7 s (bands at 44 k-points) to 2.8 min (bands at 890 k-points) on 16 vCPUs, summing to 12 min.", "BoltzTraP2, band interpolation and Boltzmann transport, 5 runs (14 atoms, 6 bands): from 3 s (44 irreducible k-points) to 18 s (1,781 irreducible k-points) on 4 vCPUs (AMD EPYC), summing to 35 s.", "Together these used 3.4 vCPU-hours."]}}